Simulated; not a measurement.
{"material": "C2/m Al₂O₃(100) on P4₂/mnm MgF₂(100)", "family": "junctions of semiconductors and insulators", "design": {"substrate": "MgF2", "film": "Al2O3 C2/m", "fit": 1}, "method": "One abrupt interface between two stoichiometric slabs in vacuum, at 0 K, with the film strained to the substrate. Indices are on the axes of each space group's standard setting. Each crystal was relaxed beforehand in r²SCAN+rVV10 in VASP. The learned potential PET-MAD ranked its faces and endings, and with D3 chose the arrangement, and but for magnetic metals and some other magnets set the film's thinning and inner displacements and each slab's far face, which DFT holds as they are. r²SCAN+rVV10 in our DFT code (PAW, 480 eV, dipole correction) relaxed up to 6 Å on each side of the interface, and the same atoms of each slab alone, for up to three pairs of endings. The values are those of the pair with the highest work of separation less the cost of its two cuts, which is the potential's less what the bare slabs gain in DFT. Band edges are those of the unstrained bulk crystals in HSE06, plus any spin–orbit shift from r²SCAN in VASP, lined up by the atoms' potentials in each slab's middle, and followed to the interface along any field there.", "check_against_measurements": {"summary": "The valence offsets were compared with published measurements on 103 pairs, whatever face was measured, and the conduction offsets on 40, many of them derived from measured gaps. They were 0.91 and 0.93 eV off (root mean square). Half of the valence offsets were within 0.38 eV, but 19 missed by over 1 eV, and the worst by 3.9 eV. Sorted afterwards, those with a face that is said to be made neutral by a partly filled plane, or with a warning of a field, did no better than predicting no change, and those with a gap of over 6 eV were about 1.2 eV off. The work and the dipole are unchecked. About a fifth of the library was added after this comparison: most of its magnets, ordered alloys and semimetals, every crystal of over 24 atoms, and those with Pr, Nd or a noble gas.", "properties": {"valence offset": {"bar": "missed, with a mean error in a change of 0.92 eV, against a bar of 0.35 and 1.76 for predicting no change", "least_change_taken_as_resolved": "0.95 eV"}, "conduction offset": {"bar": "missed, with a mean error in a change of 0.70 eV, against a bar of 0.35 and 1.42 for predicting no change", "least_change_taken_as_resolved": "0.95 eV"}}}, "known_limit": "Our DFT code often warns that a k-mesh, which is shifted off Γ, lacks the crystal's symmetry. For 107 bulk crystals with that warning, the HSE06 gaps were within 0.1 eV of VASP's. Its effect on the slabs is untested.", "warnings": ["Nothing tests how far the two crystals would react in time, or whether this interface could be grown. Other faces, endings or oxygen contents can give very different values."], "substrate": {"formula": "MgF2", "space_group": "P4_2/mnm", "lattice_lengths_A": [4.586, 4.586, 3.027], "face": "(100)", "cells_in_the_ending": 1, "outer_planes_before_relaxing": "F, Mg at 0.9 Å, F at 1.8 Å, F at 2.3 Å", "on_the_relaxed_bare_face": "each element's outermost atom lies at a depth of 0.0 Å for F and 1.0 Å for Mg", "hse06_gap_eV": 9.63, "r2scan_rvv10_gap_without_spin_orbit_coupling_eV": 8.14, "spin_orbit_coupling_included": false, "bare_ionisation_energy_eV": 11.62, "bare_electron_affinity_eV": 1.99}, "film": {"formula": "Al2O3", "space_group": "C2/m", "lattice_lengths_A": [11.754, 2.903, 5.61], "face": "(100)", "cells_in_the_ending": 1, "outer_planes_before_relaxing": "AlO₂, Al at 0.9 Å, O₂ at 2.0 Å", "on_the_relaxed_bare_face": "each element's outermost atom lies at a depth of 0.0 Å for O and 0.2 Å for Al", "note": "The lattice lengths are the unstrained crystal's, and the bare levels the strained film's.", "hse06_gap_eV": 6.64, "r2scan_rvv10_gap_without_spin_orbit_coupling_eV": 5.57, "spin_orbit_coupling_included": false, "bare_ionisation_energy_eV": 7.83, "bare_electron_affinity_eV": 1.19}, "fit": "4 cells of Al₂O₃(100) on 5 of MgF₂(100), with [010] along [001], in 69.4 Å² and 280 atoms; the film is strained by +4.3% and +2.2% in the plane and −2.9% along its normal", "values": {"valence_offset_eV": 2.73, "conduction_offset_eV": -0.27, "work_of_separation_J_per_m2": 1.0, "shortest_distance_across_A": 1.84, "interface_dipole_eV": -1.06, "alignment": "straddling (type I), with the lower conduction edge in Al₂O₃ and the higher valence edge in Al₂O₃"}, "standard_errors": {}, "definitions": {"valence_offset_eV": "The film's valence edge less the substrate's.", "conduction_offset_eV": "The film's conduction edge less the substrate's.", "work_of_separation_J_per_m2": "The energy to part the interface into two relaxed slabs, with the film still strained.", "shortest_distance_across_A": "The shortest distance between an atom of the substrate and one of the film.", "interface_dipole_eV": "How far joining raises the film's levels against the substrate's, from where a common vacuum level puts them."}, "search": ["the learned potential PET-MAD, with D3's dispersion, relaxed 32 placings, and has a work of separation of 0.99 J/m² for this one", "MgF₂ ends, before relaxing and in one cell of its face, in F, Mg at 0.9 Å, F at 1.8 Å, F at 2.3 Å", "Al₂O₃ ends, before relaxing and in one cell of its face, in AlO₂, Al at 0.9 Å, O₂ at 2.0 Å"], "other_endings": [], "bonding": "shortest distance across 1.84 Å (Al–F, the film's atom first); contacts within 1.17 times their covalent radii and 0.7 Å of both atoms' shortest: Al–F 4.3 per nm² at 1.84–1.87 Å, O–Mg 5.8 per nm² at 2.08–2.32 Å, Al–Mg 1.4 per nm² at 3.01 Å", "structure": {"cell_A": [[3.027, 0.0, 0.0], [0.0, 22.932, 0.0], [0.0, 0.0, 53.76]], "symbols": "F Mg F F Mg F F Mg F F Mg F F Mg F F Mg F F Mg F F Mg F F Mg F F Mg F F Mg F F Mg F F Mg F F Mg F F Mg F F Mg F F Mg F F Mg F F Mg F F Mg F F Mg F F Mg F F Mg F F Mg F F Mg F F Mg F F Mg F F Mg F F Mg F F Mg F F Mg F F Mg F F Mg F F Mg F F Mg F F Mg F F Mg F F Mg F F Mg F F Mg F O O Al Al O O Al Al O O O O Al Al O O Al Al O O O O Al Al O O Al Al O O O O Al Al O O Al Al O O O O Al Al O O Al Al O O O O Al Al O O Al Al O O O O Al Al O O Al Al O O O O Al Al O O Al Al O O O O Al Al O O Al Al O O O O Al Al O O Al Al O O O O Al Al O O Al Al O O O O Al Al O O Al Al O O O O Al Al O O Al Al O O O O Al Al O O Al Al O O O O Al Al O O Al Al O O O O Al Al O O Al Al O O", "substrate_atoms": 120, "positions_from_the_learned_potential_A": [[3.03, 1.64, 7.02], [1.51, 2.24, 8.0], [3.03, 3.31, 8.85], [1.51, 0.95, 9.46], [3.03, 0.0, 10.34], [1.51, 3.66, 11.23], [0.0, 1.37, 11.75], [1.51, 2.29, 12.65], [0.0, 3.2, 13.56], [1.51, 0.9, 14.04], [0.0, 0.0, 14.94], [1.51, 3.68, 15.85], [0.0, 1.39, 16.33], [1.51, 2.29, 17.24], [0.0, 3.2, 18.14], [1.51, 0.9, 18.63], [0.0, 0.0, 19.53], [1.51, 3.66, 20.37], [0.0, 1.38, 20.87], [1.51, 2.28, 21.73], [3.03, 3.24, 22.56], [1.51, 0.89, 23.1], [0.0, 0.13, 24.12], [1.51, 2.85, 24.63], [3.03, 6.22, 7.02], [1.51, 6.82, 8.0], [3.03, 7.89, 8.85], [1.51, 5.54, 9.46], [3.03, 4.59, 10.34], [1.51, 8.25, 11.23], [0.0, 5.96, 11.75], [1.51, 6.88, 12.65], [0.0, 7.78, 13.56], [1.51, 5.49, 14.04], [0.0, 4.59, 14.94], [1.51, 8.27, 15.85], [0.0, 5.97, 16.33], [1.51, 6.88, 17.24], [0.0, 7.78, 18.14], [1.51, 5.49, 18.63], [0.0, 4.59, 19.53], [1.51, 8.21, 20.43], [0.0, 5.86, 21.08], [1.51, 6.83, 21.93], [0.0, 7.84, 22.69], [1.51, 5.35, 23.65], [3.03, 4.19, 24.25], [1.51, 8.03, 24.74], [3.03, 10.81, 7.02], [1.51, 11.41, 8.0], [3.03, 12.48, 8.85], [1.51, 10.13, 9.46], [3.03, 9.18, 10.34], [1.51, 12.83, 11.23], [0.0, 10.55, 11.75], [1.51, 11.47, 12.65], [0.0, 12.37, 13.56], [1.51, 10.08, 14.04], [0.0, 9.17, 14.94], [1.51, 12.85, 15.85], [0.0, 10.56, 16.33], [1.51, 11.47, 17.24], [0.0, 12.37, 18.14], [1.51, 10.08, 18.63], [0.0, 9.17, 19.53], [1.51, 12.84, 20.43], [0.0, 10.53, 21.04], [1.51, 11.53, 21.91], [0.0, 12.52, 22.74], [1.51, 10.25, 23.47], [0.0, 9.18, 24.19], [1.51, 13.2, 24.85], [3.03, 15.4, 7.02], [1.51, 16.0, 8.0], [3.03, 17.07, 8.85], [1.51, 14.71, 9.46], [3.03, 13.76, 10.34], [1.51, 17.42, 11.23], [0.0, 15.13, 11.75], [1.51, 16.05, 12.65], [0.0, 16.96, 13.56], [1.51, 14.66, 14.04], [0.0, 13.76, 14.94], [1.51, 17.44, 15.85], [0.0, 15.15, 16.33], [1.51, 16.05, 17.24], [0.0, 16.96, 18.14], [1.51, 14.66, 18.63], [0.0, 13.76, 19.53], [1.51, 17.44, 20.33], [0.0, 15.17, 20.87], [1.51, 16.14, 21.7], [3.03, 17.1, 22.53], [1.51, 14.87, 23.11], [0.0, 14.09, 24.04], [1.51, 16.88, 24.79], [3.03, 19.98, 7.02], [1.51, 20.58, 8.0], [3.03, 21.65, 8.85], [1.51, 19.3, 9.46], [3.03, 18.35, 10.34], [1.51, 22.0, 11.23], [0.0, 19.72, 11.75], [1.51, 20.64, 12.65], [0.0, 21.54, 13.56], [1.51, 19.25, 14.04], [0.0, 18.35, 14.94], [1.51, 22.03, 15.85], [0.0, 19.73, 16.33], [1.51, 20.64, 17.24], [0.0, 21.54, 18.14], [1.51, 19.25, 18.63], [0.0, 18.35, 19.53], [1.51, 21.98, 20.49], [0.0, 19.65, 21.08], [1.51, 20.59, 21.99], [0.0, 21.51, 22.88], [1.51, 19.26, 23.67], [0.0, 18.02, 24.25], [1.51, 22.39, 25.16], [1.51, 19.9, 46.74], [1.51, 16.62, 46.72], [3.03, 15.39, 46.49], [1.51, 18.27, 45.97], [0.0, 18.29, 45.01], [0.0, 15.37, 44.69], [1.52, 15.41, 43.78], [0.0, 18.17, 43.14], [1.51, 17.02, 43.07], [1.51, 19.55, 42.95], [0.0, 18.33, 41.24], [0.0, 20.9, 41.1], [1.51, 19.73, 41.07], [0.0, 16.77, 40.35], [1.51, 16.83, 39.42], [1.51, 19.59, 39.24], [0.0, 19.65, 38.31], [1.52, 16.7, 37.58], [0.0, 15.52, 37.56], [0.0, 18.09, 37.42], [1.52, 16.88, 35.7], [1.51, 19.44, 35.56], [3.03, 18.27, 35.54], [1.51, 15.31, 34.81], [0.0, 15.37, 33.89], [0.0, 18.14, 33.7], [1.51, 18.2, 32.78], [0.0, 20.97, 32.05], [1.52, 19.8, 32.02], [1.51, 16.63, 31.88], [0.0, 15.41, 30.16], [0.0, 17.92, 30.01], [1.51, 16.76, 29.92], [3.03, 19.55, 29.35], [1.51, 19.57, 28.46], [1.51, 16.65, 27.99], [0.0, 16.62, 27.0], [1.51, 19.65, 26.67], [0.0, 18.37, 26.3], [3.03, 20.76, 26.5], [1.51, 14.17, 46.74], [1.51, 10.89, 46.72], [3.03, 9.66, 46.49], [1.51, 12.53, 45.97], [0.0, 12.55, 45.01], [0.0, 9.64, 44.69], [1.52, 9.68, 43.78], [0.0, 12.44, 43.14], [1.51, 11.28, 43.07], [1.51, 13.82, 42.95], [0.0, 12.6, 41.24], [0.0, 15.17, 41.1], [1.51, 13.99, 41.07], [0.0, 11.04, 40.35], [1.51, 11.1, 39.42], [1.51, 13.86, 39.24], [0.0, 13.92, 38.31], [1.52, 10.96, 37.58], [0.0, 9.79, 37.56], [0.0, 12.36, 37.42], [1.52, 11.15, 35.7], [1.51, 13.71, 35.56], [3.03, 12.54, 35.54], [1.51, 9.58, 34.81], [0.0, 9.64, 33.89], [0.0, 12.4, 33.7], [1.51, 12.46, 32.78], [0.0, 15.24, 32.05], [1.52, 14.07, 32.02], [1.51, 10.9, 31.88], [0.0, 9.67, 30.2], [3.03, 12.21, 30.06], [1.51, 11.06, 30.02], [3.03, 13.82, 29.32], [1.51, 13.91, 28.44], [1.51, 10.81, 28.22], [0.0, 10.88, 27.31], [1.51, 13.67, 26.64], [3.03, 12.51, 26.71], [3.03, 14.95, 26.23], [1.51, 8.44, 46.74], [1.51, 5.16, 46.72], [3.03, 3.92, 46.49], [1.51, 6.8, 45.97], [0.0, 6.82, 45.01], [0.0, 3.91, 44.69], [1.52, 3.94, 43.78], [0.0, 6.71, 43.14], [1.51, 5.55, 43.07], [1.51, 8.09, 42.95], [0.0, 6.87, 41.24], [0.0, 9.43, 41.1], [1.51, 8.26, 41.07], [0.0, 5.3, 40.35], [1.51, 5.36, 39.42], [1.51, 8.13, 39.24], [0.0, 8.19, 38.31], [1.52, 5.23, 37.58], [0.0, 4.06, 37.56], [0.0, 6.62, 37.42], [1.52, 5.41, 35.7], [1.51, 7.98, 35.56], [3.03, 6.8, 35.54], [1.51, 3.85, 34.81], [0.0, 3.91, 33.89], [0.0, 6.67, 33.7], [1.51, 6.73, 32.78], [0.0, 9.51, 32.05], [1.52, 8.33, 32.02], [1.51, 5.17, 31.88], [0.0, 3.94, 30.17], [3.03, 6.51, 30.08], [1.51, 5.34, 30.04], [3.03, 8.1, 29.33], [1.51, 8.14, 28.4], [1.51, 5.22, 28.22], [0.0, 5.31, 27.33], [1.51, 8.03, 26.57], [3.03, 6.87, 26.54], [3.03, 9.4, 26.29], [1.51, 2.7, 46.74], [1.51, 22.35, 46.72], [3.03, 21.12, 46.49], [1.51, 1.07, 45.97], [0.0, 1.09, 45.01], [0.0, 21.11, 44.69], [1.52, 21.14, 43.78], [0.0, 0.98, 43.14], [1.51, 22.75, 43.07], [1.51, 2.35, 42.95], [0.0, 1.14, 41.24], [0.0, 3.7, 41.1], [1.51, 2.53, 41.07], [0.0, 22.5, 40.35], [1.51, 22.56, 39.42], [1.51, 2.39, 39.24], [0.0, 2.46, 38.31], [1.52, 22.43, 37.58], [0.0, 21.26, 37.56], [0.0, 0.89, 37.42], [1.52, 22.61, 35.7], [1.51, 2.24, 35.56], [3.03, 1.07, 35.54], [1.51, 21.04, 34.81], [0.0, 21.1, 33.89], [0.0, 0.94, 33.7], [1.51, 1.0, 32.78], [0.0, 3.77, 32.05], [1.52, 2.6, 32.02], [1.51, 22.36, 31.88], [3.03, 21.16, 30.15], [3.03, 0.79, 30.0], [1.51, 22.55, 29.94], [3.03, 2.39, 29.25], [1.51, 2.46, 28.3], [1.51, 22.49, 28.06], [0.0, 22.49, 27.07], [1.51, 2.47, 26.46], [3.03, 1.26, 26.28], [3.03, 3.85, 26.33]], "relaxed_positions_A": [[3.03, 1.64, 7.02], [1.51, 2.24, 8.0], [3.03, 3.31, 8.85], [1.51, 0.95, 9.46], [3.03, 0.0, 10.34], [1.51, 3.66, 11.23], [0.0, 1.37, 11.75], [1.51, 2.29, 12.65], [0.0, 3.2, 13.56], [1.51, 0.9, 14.04], [0.0, 0.0, 14.94], [1.51, 3.68, 15.85], [0.0, 1.39, 16.33], [1.51, 2.29, 17.24], [0.0, 3.2, 18.14], [1.51, 0.9, 18.63], [0.0, 0.0, 19.53], [1.51, 3.66, 20.36], [-0.0, 1.39, 20.86], [1.51, 2.29, 21.73], [3.03, 3.24, 22.56], [1.51, 0.88, 23.08], [0.0, 0.12, 24.13], [1.51, 2.85, 24.63], [3.03, 6.22, 7.02], [1.51, 6.82, 8.0], [3.03, 7.89, 8.85], [1.51, 5.54, 9.46], [3.03, 4.59, 10.34], [1.51, 8.25, 11.23], [0.0, 5.96, 11.75], [1.51, 6.88, 12.65], [0.0, 7.78, 13.56], [1.51, 5.49, 14.04], [0.0, 4.59, 14.94], [1.51, 8.27, 15.85], [0.0, 5.97, 16.33], [1.51, 6.88, 17.24], [0.0, 7.78, 18.14], [1.51, 5.49, 18.63], [0.0, 4.59, 19.53], [1.51, 8.2, 20.43], [0.0, 5.86, 21.08], [1.51, 6.83, 21.95], [0.0, 7.85, 22.68], [1.51, 5.35, 23.63], [3.03, 4.19, 24.26], [1.51, 8.03, 24.74], [3.03, 10.81, 7.02], [1.51, 11.41, 8.0], [3.03, 12.48, 8.85], [1.51, 10.13, 9.46], [3.03, 9.18, 10.34], [1.51, 12.83, 11.23], [0.0, 10.55, 11.75], [1.51, 11.47, 12.65], [0.0, 12.37, 13.56], [1.51, 10.08, 14.04], [0.0, 9.17, 14.94], [1.51, 12.85, 15.85], [0.0, 10.56, 16.33], [1.51, 11.47, 17.24], [0.0, 12.37, 18.14], [1.51, 10.08, 18.63], [0.0, 9.17, 19.53], [1.51, 12.84, 20.43], [0.0, 10.53, 21.04], [1.51, 11.54, 21.92], [0.0, 12.53, 22.74], [1.51, 10.25, 23.47], [0.0, 9.18, 24.19], [1.51, 13.22, 24.85], [3.03, 15.4, 7.02], [1.51, 16.0, 8.0], [3.03, 17.07, 8.85], [1.51, 14.71, 9.46], [3.03, 13.76, 10.34], [1.51, 17.42, 11.23], [0.0, 15.13, 11.75], [1.51, 16.05, 12.65], [0.0, 16.96, 13.56], [1.51, 14.66, 14.04], [0.0, 13.76, 14.94], [1.51, 17.44, 15.85], [0.0, 15.15, 16.33], [1.51, 16.05, 17.24], [0.0, 16.96, 18.14], [1.51, 14.66, 18.63], [0.0, 13.76, 19.53], [1.51, 17.44, 20.33], [0.0, 15.18, 20.86], [1.51, 16.14, 21.7], [3.03, 17.11, 22.52], [1.51, 14.86, 23.09], [0.0, 14.12, 24.07], [1.51, 16.87, 24.76], [3.03, 19.98, 7.02], [1.51, 20.58, 8.0], [3.03, 21.65, 8.85], [1.51, 19.3, 9.46], [3.03, 18.35, 10.34], [1.51, 22.0, 11.23], [0.0, 19.72, 11.75], [1.51, 20.64, 12.65], [0.0, 21.54, 13.56], [1.51, 19.25, 14.04], [0.0, 18.35, 14.94], [1.51, 22.03, 15.85], [0.0, 19.73, 16.33], [1.51, 20.64, 17.24], [0.0, 21.54, 18.14], [1.51, 19.25, 18.63], [0.0, 18.35, 19.53], [1.51, 21.98, 20.49], [0.0, 19.65, 21.08], [1.51, 20.58, 22.0], [0.0, 21.51, 22.87], [1.51, 19.25, 23.64], [0.0, 18.01, 24.25], [1.51, 22.38, 25.14], [1.51, 19.9, 46.75], [1.51, 16.62, 46.73], [3.03, 15.38, 46.5], [1.51, 18.26, 45.97], [-0.0, 18.28, 45.02], [0.0, 15.37, 44.7], [1.51, 15.4, 43.79], [-0.0, 18.17, 43.15], [1.51, 17.01, 43.07], [1.51, 19.55, 42.96], [0.0, 18.33, 41.25], [-0.0, 20.89, 41.11], [1.51, 19.72, 41.08], [-0.0, 16.76, 40.35], [1.51, 16.82, 39.43], [1.51, 19.59, 39.24], [-0.0, 19.65, 38.32], [1.51, 16.69, 37.59], [0.0, 15.52, 37.56], [-0.0, 18.08, 37.43], [1.51, 16.87, 35.71], [1.51, 19.44, 35.57], [3.03, 18.26, 35.55], [1.51, 15.31, 34.82], [-0.0, 15.37, 33.89], [-0.0, 18.13, 33.71], [1.51, 18.19, 32.78], [0.0, 20.97, 32.05], [1.51, 19.79, 32.03], [1.51, 16.63, 31.89], [0.0, 15.41, 30.16], [0.0, 17.92, 30.02], [1.51, 16.76, 29.94], [3.03, 19.55, 29.36], [1.51, 19.56, 28.46], [1.51, 16.65, 28.0], [0.0, 16.61, 27.01], [1.51, 19.64, 26.68], [0.0, 18.36, 26.31], [3.03, 20.76, 26.51], [1.51, 14.16, 46.75], [1.51, 10.88, 46.73], [3.03, 9.65, 46.5], [1.51, 12.53, 45.97], [-0.0, 12.55, 45.02], [0.0, 9.63, 44.7], [1.51, 9.67, 43.79], [-0.0, 12.43, 43.15], [1.51, 11.28, 43.07], [1.51, 13.81, 42.96], [0.0, 12.6, 41.25], [-0.0, 15.16, 41.11], [1.51, 13.99, 41.08], [-0.0, 11.03, 40.35], [1.51, 11.09, 39.43], [1.51, 13.85, 39.24], [-0.0, 13.92, 38.32], [1.51, 10.96, 37.59], [0.0, 9.78, 37.56], [-0.0, 12.35, 37.43], [1.51, 11.14, 35.71], [1.51, 13.7, 35.57], [3.03, 12.53, 35.55], [1.51, 9.57, 34.82], [-0.0, 9.63, 33.89], [-0.0, 12.4, 33.71], [1.51, 12.46, 32.78], [0.0, 15.23, 32.05], [1.51, 14.06, 32.03], [1.51, 10.89, 31.89], [0.0, 9.66, 30.2], [3.03, 12.21, 30.06], [1.51, 11.05, 30.03], [3.03, 13.81, 29.33], [1.51, 13.9, 28.44], [1.51, 10.81, 28.22], [0.0, 10.88, 27.31], [1.51, 13.66, 26.65], [3.03, 12.5, 26.72], [3.03, 14.95, 26.24], [1.51, 8.43, 46.75], [1.51, 5.15, 46.73], [3.03, 3.92, 46.5], [1.51, 6.79, 45.97], [-0.0, 6.81, 45.02], [0.0, 3.9, 44.7], [1.51, 3.94, 43.79], [-0.0, 6.7, 43.15], [1.51, 5.54, 43.07], [1.51, 8.08, 42.96], [0.0, 6.86, 41.25], [-0.0, 9.43, 41.11], [1.51, 8.26, 41.08], [-0.0, 5.3, 40.35], [1.51, 5.36, 39.43], [1.51, 8.12, 39.24], [-0.0, 8.18, 38.32], [1.51, 5.22, 37.59], [0.0, 4.05, 37.56], [-0.0, 6.62, 37.43], [1.51, 5.41, 35.71], [1.51, 7.97, 35.57], [3.03, 6.8, 35.55], [1.51, 3.84, 34.82], [-0.0, 3.9, 33.89], [-0.0, 6.66, 33.71], [1.51, 6.73, 32.78], [0.0, 9.5, 32.05], [1.51, 8.33, 32.03], [1.51, 5.16, 31.89], [-0.0, 3.94, 30.17], [3.03, 6.5, 30.08], [1.51, 5.34, 30.04], [3.03, 8.1, 29.33], [1.51, 8.14, 28.4], [1.51, 5.22, 28.23], [-0.0, 5.3, 27.34], [1.51, 8.02, 26.57], [3.03, 6.86, 26.54], [3.03, 9.4, 26.29], [1.51, 2.7, 46.75], [1.51, 22.35, 46.73], [3.03, 21.12, 46.5], [1.51, 1.06, 45.97], [-0.0, 1.08, 45.02], [0.0, 21.1, 44.7], [1.51, 21.14, 43.79], [-0.0, 0.97, 43.15], [1.51, 22.74, 43.07], [1.51, 2.35, 42.96], [0.0, 1.13, 41.25], [-0.0, 3.69, 41.11], [1.51, 2.52, 41.08], [-0.0, 22.49, 40.35], [1.51, 22.55, 39.43], [1.51, 2.39, 39.24], [-0.0, 2.45, 38.32], [1.51, 22.42, 37.59], [0.0, 21.25, 37.56], [-0.0, 0.88, 37.43], [1.51, 22.6, 35.71], [1.51, 2.24, 35.57], [3.03, 1.07, 35.55], [1.51, 21.04, 34.82], [-0.0, 21.1, 33.89], [-0.0, 0.93, 33.71], [1.51, 0.99, 32.78], [0.0, 3.77, 32.05], [1.51, 2.59, 32.03], [1.51, 22.36, 31.89], [3.03, 21.16, 30.16], [3.03, 0.78, 30.0], [1.51, 22.54, 29.95], [3.03, 2.38, 29.25], [1.51, 2.46, 28.3], [1.51, 22.49, 28.06], [0.0, 22.48, 27.08], [1.51, 2.46, 26.46], [3.03, 1.25, 26.28], [3.03, 3.84, 26.33]], "largest_force_eV_per_A": 0.075}, "run_times": ["structure search with the learned potential PET-MAD and D3 (280 atoms): 736 s on 16 vCPUs (AMD EPYC).", "r²SCAN+rVV10 potentials and edges of a bulk crystal in our DFT code, 2 runs (6 to 10 atoms): 3 to 5 s each on 16 vCPUs (AMD EPYC, Intel Xeon).", "HSE06 band edges of a bulk crystal in our DFT code, 2 runs (6 to 10 atoms): 5 to 27 s each on 16 vCPUs (Intel Xeon).", "r²SCAN+rVV10 relaxation of a slab in our DFT code, 3 runs (120 to 280 atoms): 117 to 497 s each on 16 vCPUs (AMD EPYC).", "r²SCAN+rVV10 single point of a slab in our DFT code, 3 runs (120 to 280 atoms): 148 to 492 s each on 16 vCPUs (AMD EPYC, Intel Xeon)."]}